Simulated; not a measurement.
{"material": "Pnma BaCl₂(100) on F-43m CdSe(110)", "family": "junctions of semiconductors and insulators", "design": {"substrate": "CdSe F-43m", "film": "BaCl2", "fit": 1}, "method": "One abrupt interface between two stoichiometric slabs in vacuum, at 0 K, with the film strained to the substrate. Indices are on the axes of each space group's standard setting. Each crystal was relaxed beforehand in r²SCAN+rVV10 in VASP. The learned potential PET-MAD ranked its faces and endings, and with D3 chose the arrangement, and but for magnetic metals and some other magnets set the film's thinning and inner displacements and each slab's far face, which DFT holds as they are. r²SCAN+rVV10 in our DFT code (PAW, 480 eV, dipole correction) relaxed up to 6 Å on each side of the interface, and the same atoms of each slab alone, for up to three pairs of endings. The values are those of the pair with the highest work of separation less the cost of its two cuts, which is the potential's less what the bare slabs gain in DFT. Band edges are those of the unstrained bulk crystals in HSE06, plus any spin–orbit shift from r²SCAN in VASP, lined up by the atoms' potentials in each slab's middle, and followed to the interface along any field there.", "check_against_measurements": {"summary": "The valence offsets were compared with published measurements on 103 pairs, whatever face was measured, and the conduction offsets on 40, many of them derived from measured gaps. They were 0.91 and 0.93 eV off (root mean square). Half of the valence offsets were within 0.38 eV, but 19 missed by over 1 eV, and the worst by 3.9 eV. Sorted afterwards, those with a face that is said to be made neutral by a partly filled plane, or with a warning of a field, did no better than predicting no change, and those with a gap of over 6 eV were about 1.2 eV off. The work and the dipole are unchecked. About a fifth of the library was added after this comparison: most of its magnets, ordered alloys and semimetals, every crystal of over 24 atoms, and those with Pr, Nd or a noble gas.", "properties": {"valence offset": {"bar": "missed, with a mean error in a change of 0.92 eV, against a bar of 0.35 and 1.76 for predicting no change", "least_change_taken_as_resolved": "0.95 eV"}, "conduction offset": {"bar": "missed, with a mean error in a change of 0.70 eV, against a bar of 0.35 and 1.42 for predicting no change", "least_change_taken_as_resolved": "0.95 eV"}}}, "known_limit": "Our DFT code often warns that a k-mesh, which is shifted off Γ, lacks the crystal's symmetry. For 107 bulk crystals with that warning, the HSE06 gaps were within 0.1 eV of VASP's. Its effect on the slabs is untested.", "warnings": ["Nothing tests how far the two crystals would react in time, or whether this interface could be grown. Other faces, endings or oxygen contents can give very different values."], "caution": "Some of these results are doubtful; see the notes after them.", "substrate": {"formula": "CdSe", "space_group": "F-43m", "lattice_lengths_A": [6.111, 6.111, 6.111], "face": "(110)", "cells_in_the_ending": 1, "outer_planes_before_relaxing": "CdSe, CdSe at 2.2 Å", "on_the_relaxed_bare_face": "each element's outermost atom lies at a depth of 0.0 Å for Se and 0.7 Å for Cd", "hse06_gap_eV": 1.39, "r2scan_rvv10_gap_without_spin_orbit_coupling_eV": 1.01, "spin_orbit_coupling_included": true, "bare_ionisation_energy_eV": 6.18, "bare_electron_affinity_eV": 4.79}, "film": {"formula": "BaCl2", "space_group": "Pnma", "lattice_lengths_A": [7.823, 4.708, 9.422], "face": "(100)", "cells_in_the_ending": 1, "outer_planes_before_relaxing": "Cl, Cl at 0.9 Å, Ba₂ at 1.7 Å, Cl at 2.6 Å", "on_the_relaxed_bare_face": "each element's outermost atom lies at a depth of 0.0 Å for Cl and 1.2 Å for Ba", "note": "The lattice lengths are the unstrained crystal's, and the bare levels the strained film's.", "hse06_gap_eV": 6.25, "r2scan_rvv10_gap_without_spin_orbit_coupling_eV": 5.46, "spin_orbit_coupling_included": true, "bare_ionisation_energy_eV": 8.29, "bare_electron_affinity_eV": 2.04}, "fit": "3 cells of BaCl₂(100) on 5 of CdSe(110), with [011] along [1-11], in 132.0 Å² and 200 atoms; the film is strained by +2.6% and −3.3% in the plane and +0.5% along its normal", "values": {"valence_offset_eV": -2.48, "conduction_offset_eV": 2.38, "work_of_separation_J_per_m2": 0.43, "shortest_distance_across_A": 2.59, "interface_dipole_eV": -0.38, "alignment": "straddling (type I), with the lower conduction edge in CdSe and the higher valence edge in CdSe"}, "standard_errors": {}, "definitions": {"valence_offset_eV": "The film's valence edge less the substrate's.", "conduction_offset_eV": "The film's conduction edge less the substrate's.", "work_of_separation_J_per_m2": "The energy to part the interface into two relaxed slabs, with the film still strained.", "shortest_distance_across_A": "The shortest distance between an atom of the substrate and one of the film.", "interface_dipole_eV": "How far joining raises the film's levels against the substrate's, from where a common vacuum level puts them."}, "search": ["the learned potential PET-MAD, with D3's dispersion, relaxed 32 placings, and has a work of separation of 0.43 J/m² for this one", "CdSe ends, before relaxing and in one cell of its face, in CdSe, CdSe at 2.2 Å", "BaCl₂ ends, before relaxing and in one cell of its face, in Cl, Cl at 0.9 Å, Ba₂ at 1.7 Å, Cl at 2.6 Å"], "other_endings": [], "bonding": "shortest distance across 2.59 Å (Cl–Cd, the film's atom first); contacts within 1.17 times their covalent radii and 0.7 Å of both atoms' shortest: Cl–Cd 3.8 per nm² at 2.59–2.86 Å, Ba–Se 3.8 per nm² at 3.28–3.72 Å", "structure": {"cell_A": [[-8.642, 6.111, 0.0], [-4.321, -12.222, 0.0], [0.0, 0.0, 56.0]], "symbols": "Cd Se Cd Se Cd Se Cd Se Cd Se Cd Se Cd Se Cd Se Cd Se Cd Se Cd Se Cd Se Cd Se Cd Se Cd Se Cd Se Cd Se Cd Se Cd Se Cd Se Cd Se Cd Se Cd Se Cd Se Cd Se Cd Se Cd Se Cd Se Cd Se Cd Se Cd Se Cd Se Cd Se Cd Se Cd Se Cd Se Cd Se Cd Se Cd Se Cd Se Cd Se Cd Se Cd Se Cd Se Cd Se Cd Se Cd Se Cd Se Cd Se Cd Se Cd Se Cd Se Cd Se Cd Se Cd Se Cl Cl Ba Ba Cl Cl Cl Cl Ba Ba Cl Cl Cl Cl Ba Ba Cl Cl Cl Cl Ba Ba Cl Cl Cl Cl Ba Ba Cl Cl Cl Cl Ba Ba Cl Cl Cl Cl Ba Ba Cl Cl Cl Cl Ba Ba Cl Cl Cl Cl Ba Ba Cl Cl Cl Cl Ba Ba Cl Cl Cl Cl Ba Ba Cl Cl Cl Cl Ba Ba Cl Cl Cl Cl Ba Ba Cl Cl Cl Cl Ba Ba Cl Cl Cl Cl Ba Ba Cl Cl", "substrate_atoms": 110, "positions_from_the_learned_potential_A": [[-8.64, -5.63, 7.59], [-6.48, -4.42, 6.85], [-6.48, -3.04, 9.08], [-8.64, -1.51, 9.25], [-8.64, -6.07, 11.4], [-6.48, -4.54, 11.32], [-6.48, -3.06, 13.51], [-8.64, -1.53, 13.51], [-8.64, -6.11, 15.67], [-6.48, -4.58, 15.67], [-6.48, -3.06, 17.83], [-8.64, -1.53, 17.83], [-8.64, -6.11, 19.99], [-6.48, -4.58, 19.99], [-6.48, -3.06, 22.15], [-8.64, -1.53, 22.15], [-8.59, -6.06, 24.27], [-6.48, -4.48, 24.41], [-6.45, -3.14, 26.76], [-8.59, -1.54, 26.52], [-8.76, -5.9, 28.36], [-6.53, -4.62, 29.01], [-8.64, 0.48, 7.59], [-6.48, 1.69, 6.85], [-6.48, 3.07, 9.08], [-8.64, 4.6, 9.25], [-8.64, 0.04, 11.4], [-6.48, 1.57, 11.32], [-6.48, 3.06, 13.51], [-8.64, 4.58, 13.51], [-8.64, -0.0, 15.67], [-6.48, 1.53, 15.67], [-6.48, 3.06, 17.83], [-8.64, 4.58, 17.83], [-8.64, -0.0, 19.99], [-6.48, 1.53, 19.99], [-6.48, 3.06, 22.15], [-8.64, 4.58, 22.15], [-8.64, -0.02, 24.32], [-6.49, 1.53, 24.29], [-6.46, 3.17, 26.38], [-8.7, 4.55, 26.25], [-8.63, 0.44, 28.22], [-6.44, 1.78, 28.57], [-4.32, -5.63, 7.59], [-2.15, -4.42, 6.85], [-2.16, -3.04, 9.08], [-4.32, -1.51, 9.25], [-4.32, -6.07, 11.4], [-2.16, -4.54, 11.32], [-2.16, -3.06, 13.51], [-4.32, -1.53, 13.51], [-4.32, -6.11, 15.67], [-2.16, -4.58, 15.67], [-2.16, -3.06, 17.83], [-4.32, -1.53, 17.83], [-4.32, -6.11, 19.99], [-2.16, -4.58, 19.99], [-2.16, -3.06, 22.15], [-4.32, -1.53, 22.15], [-4.34, -6.03, 24.25], [-2.14, -4.57, 24.36], [-2.23, -3.06, 26.58], [-4.36, -1.54, 26.41], [-4.38, -6.0, 28.35], [-2.28, -4.53, 28.79], [-4.32, 0.48, 7.59], [-6.48, -10.53, 6.85], [-6.48, -9.15, 9.08], [-8.64, -7.62, 9.25], [-4.32, 0.04, 11.4], [-6.48, -10.65, 11.32], [-6.48, -9.17, 13.51], [-8.64, -7.64, 13.51], [-4.32, -0.0, 15.67], [-2.16, 1.53, 15.67], [-6.48, -9.17, 17.83], [-8.64, -7.64, 17.83], [-4.32, 0.0, 19.99], [-2.16, 1.53, 19.99], [-6.48, -9.17, 22.15], [-8.64, -7.64, 22.15], [-4.34, -0.0, 24.28], [-2.2, 1.56, 24.33], [-6.47, -9.24, 26.57], [-8.58, -7.61, 26.41], [-4.28, 0.36, 28.24], [-6.38, -10.59, 28.8], [-4.32, -11.74, 7.59], [-10.8, -4.42, 6.85], [-10.8, -3.04, 9.08], [-4.32, -7.62, 9.25], [-4.32, -12.18, 11.4], [-10.8, -4.54, 11.32], [-10.8, -3.06, 13.51], [-4.32, -7.64, 13.51], [0.0, 0.0, 15.67], [-10.8, -4.58, 15.67], [-10.8, -3.06, 17.83], [-4.32, -7.64, 17.83], [-8.64, 6.11, 19.99], [-10.8, -4.58, 19.99], [-10.8, -3.06, 22.15], [-4.32, -7.64, 22.15], [-4.34, -12.13, 24.22], [-10.78, -4.55, 24.33], [-10.81, -2.98, 26.48], [-4.37, -7.64, 26.36], [-4.31, -12.07, 28.19], [-10.88, -4.41, 28.67], [-9.8, -1.9, 49.15], [-3.82, -3.17, 48.91], [-2.39, -5.55, 47.64], [-11.14, -4.51, 47.92], [-3.85, -8.04, 46.83], [-5.61, -4.88, 46.09], [-9.16, -3.15, 45.55], [-2.27, -5.99, 44.59], [-3.69, -3.47, 43.79], [-3.69, -8.56, 43.77], [-10.92, -4.99, 42.93], [-4.86, -6.17, 42.04], [-9.92, -1.87, 41.59], [-3.86, -3.05, 40.69], [-2.45, -5.59, 39.85], [-11.09, -4.57, 39.84], [-3.86, -8.14, 39.0], [-5.6, -4.93, 38.1], [-9.19, -3.12, 37.65], [-2.28, -6.01, 36.76], [-3.69, -3.47, 35.92], [-3.69, -8.56, 35.9], [-10.87, -4.96, 35.08], [-4.87, -6.2, 34.09], [-10.0, -1.9, 33.63], [-3.74, -3.08, 32.84], [-2.44, -5.63, 32.0], [-11.09, -4.47, 31.94], [-4.06, -7.77, 30.56], [-4.54, -1.46, 30.05], [-5.48, -10.05, 49.15], [-8.14, -5.21, 48.91], [-6.72, -7.59, 47.64], [-2.5, -0.44, 47.92], [-3.85, 2.14, 46.83], [-9.93, -6.91, 46.09], [-4.84, -11.3, 45.55], [-6.59, -8.02, 44.59], [-8.01, -5.51, 43.79], [-3.69, 1.62, 43.77], [-2.28, -0.92, 42.93], [-9.19, -8.21, 42.04], [-5.6, -10.02, 41.59], [-8.18, -5.09, 40.69], [-6.77, -7.63, 39.85], [-2.45, -0.5, 39.84], [-3.86, 2.04, 39.0], [-9.92, -6.96, 38.1], [-4.87, -11.26, 37.65], [-6.6, -8.05, 36.76], [-8.01, -5.51, 35.92], [-3.69, 1.62, 35.9], [-2.28, -0.88, 34.98], [-9.12, -8.12, 34.29], [-5.27, -9.94, 33.5], [-8.12, -4.96, 32.71], [-6.86, -7.69, 31.95], [-2.25, -0.53, 31.84], [-3.93, 1.9, 31.68], [-9.56, -7.19, 30.55], [-5.48, 0.13, 49.15], [-8.14, 4.98, 48.91], [-6.72, 2.6, 47.64], [-6.82, -2.47, 47.92], [-8.17, 0.11, 46.83], [-1.29, -2.84, 46.09], [-4.84, -1.11, 45.55], [-6.59, 2.16, 44.59], [-8.01, 4.68, 43.79], [-8.01, -0.41, 43.77], [-6.6, -2.96, 42.93], [-9.19, 1.98, 42.04], [-5.6, 0.17, 41.59], [-8.18, 5.1, 40.69], [-6.77, 2.56, 39.85], [-6.77, -2.54, 39.84], [-8.18, 0.01, 39.0], [-1.28, -2.89, 38.1], [-4.87, -1.08, 37.65], [-6.6, 2.14, 36.76], [-8.01, 4.68, 35.92], [-8.01, -0.41, 35.9], [-6.58, -2.97, 35.06], [-9.19, 1.95, 34.08], [-5.88, 0.15, 33.74], [-8.03, 5.17, 32.94], [-6.84, 2.58, 31.76], [-6.61, -2.45, 31.99], [-8.35, -0.25, 30.88], [-8.93, 4.29, 29.93]], "relaxed_positions_A": [[-8.64, -5.63, 7.59], [-6.48, -4.42, 6.85], [-6.48, -3.04, 9.08], [-8.64, -1.51, 9.25], [-8.64, -6.07, 11.4], [-6.48, -4.54, 11.32], [-6.48, -3.06, 13.51], [-8.64, -1.53, 13.51], [-8.64, -6.11, 15.67], [-6.48, -4.58, 15.67], [-6.48, -3.06, 17.83], [-8.64, -1.53, 17.83], [-8.64, -6.11, 19.99], [-6.48, -4.58, 19.99], [-6.48, -3.06, 22.15], [-8.64, -1.53, 22.15], [-8.59, -6.06, 24.27], [-6.48, -4.48, 24.41], [-6.45, -3.13, 26.77], [-8.59, -1.55, 26.52], [-8.76, -5.89, 28.37], [-6.53, -4.62, 29.01], [-8.64, 0.48, 7.59], [-6.48, 1.69, 6.85], [-6.48, 3.07, 9.08], [-8.64, 4.6, 9.25], [-8.64, 0.04, 11.4], [-6.48, 1.57, 11.32], [-6.48, 3.06, 13.51], [-8.64, 4.58, 13.51], [-8.64, 0.0, 15.67], [-6.48, 1.53, 15.67], [-6.48, 3.06, 17.83], [-8.64, 4.58, 17.83], [-8.64, 0.0, 19.99], [-6.48, 1.53, 19.99], [-6.48, 3.06, 22.15], [-8.64, 4.58, 22.15], [-8.64, -0.02, 24.32], [-6.49, 1.53, 24.3], [-6.46, 3.18, 26.39], [-8.7, 4.56, 26.25], [-8.64, 0.43, 28.23], [-6.45, 1.78, 28.57], [-4.32, -5.63, 7.59], [-2.15, -4.42, 6.85], [-2.16, -3.04, 9.08], [-4.32, -1.51, 9.25], [-4.32, -6.07, 11.4], [-2.16, -4.54, 11.32], [-2.16, -3.06, 13.51], [-4.32, -1.53, 13.51], [-4.32, -6.11, 15.67], [-2.16, -4.58, 15.67], [-2.16, -3.06, 17.83], [-4.32, -1.53, 17.83], [-4.32, -6.11, 19.99], [-2.16, -4.58, 19.99], [-2.16, -3.06, 22.15], [-4.32, -1.53, 22.15], [-4.34, -6.02, 24.24], [-2.14, -4.57, 24.36], [-2.22, -3.06, 26.58], [-4.36, -1.54, 26.41], [-4.38, -6.0, 28.35], [-2.28, -4.53, 28.8], [-4.32, 0.48, 7.59], [-6.48, -10.53, 6.85], [-6.48, -9.15, 9.08], [-8.64, -7.62, 9.25], [-4.32, 0.04, 11.4], [-6.48, -10.65, 11.32], [-6.48, -9.17, 13.51], [-8.64, -7.64, 13.51], [-4.32, 0.0, 15.67], [-2.16, 1.53, 15.67], [-6.48, -9.17, 17.83], [-8.64, -7.64, 17.83], [-4.32, 0.0, 19.99], [-2.16, 1.53, 19.99], [-6.48, -9.17, 22.15], [-8.64, -7.64, 22.15], [-4.34, 0.0, 24.27], [-2.2, 1.56, 24.33], [-6.47, -9.23, 26.57], [-8.58, -7.61, 26.42], [-4.28, 0.37, 28.23], [-6.38, -10.59, 28.81], [-4.32, -11.74, 7.59], [-10.8, -4.42, 6.85], [-10.8, -3.04, 9.08], [-4.32, -7.62, 9.25], [-4.32, -12.18, 11.4], [-10.8, -4.54, 11.32], [-10.8, -3.06, 13.51], [-4.32, -7.64, 13.51], [0.0, 0.0, 15.67], [-10.8, -4.58, 15.67], [-10.8, -3.06, 17.83], [-4.32, -7.64, 17.83], [-8.64, 6.11, 19.99], [-10.8, -4.58, 19.99], [-10.8, -3.06, 22.15], [-4.32, -7.64, 22.15], [-4.34, -12.12, 24.21], [-10.78, -4.55, 24.33], [-10.82, -2.97, 26.48], [-4.37, -7.64, 26.35], [-4.3, -12.08, 28.21], [-10.88, -4.41, 28.68], [-9.8, -1.9, 49.12], [-3.83, -3.17, 48.88], [-2.4, -5.55, 47.62], [-11.15, -4.51, 47.89], [-3.85, -8.04, 46.8], [-5.61, -4.87, 46.06], [-9.16, -3.15, 45.53], [-2.27, -5.99, 44.57], [-3.69, -3.47, 43.76], [-3.69, -8.56, 43.75], [-10.92, -4.99, 42.91], [-4.87, -6.17, 42.01], [-9.92, -1.87, 41.56], [-3.87, -3.05, 40.67], [-2.45, -5.59, 39.83], [-11.09, -4.57, 39.81], [-3.86, -8.14, 38.97], [-5.6, -4.92, 38.08], [-9.19, -3.11, 37.63], [-2.28, -6.01, 36.74], [-3.69, -3.47, 35.9], [-3.69, -8.56, 35.88], [-10.88, -4.96, 35.09], [-4.87, -6.2, 34.08], [-9.99, -1.91, 33.64], [-3.74, -3.09, 32.82], [-2.44, -5.64, 32.0], [-11.07, -4.48, 31.96], [-4.07, -7.78, 30.57], [-4.55, -1.44, 30.06], [-5.48, -10.05, 49.12], [-8.15, -5.2, 48.88], [-6.72, -7.58, 47.62], [-2.5, -0.43, 47.89], [-3.85, 2.14, 46.8], [-9.93, -6.91, 46.06], [-4.84, -11.29, 45.53], [-6.59, -8.02, 44.57], [-8.02, -5.5, 43.76], [-3.69, 1.63, 43.75], [-2.28, -0.92, 42.91], [-9.19, -8.2, 42.01], [-5.6, -10.02, 41.56], [-8.19, -5.08, 40.67], [-6.77, -7.63, 39.83], [-2.45, -0.5, 39.81], [-3.86, 2.05, 38.97], [-9.92, -6.96, 38.08], [-4.87, -11.26, 37.63], [-6.6, -8.04, 36.74], [-8.02, -5.5, 35.9], [-3.69, 1.63, 35.88], [-2.28, -0.88, 34.98], [-9.13, -8.11, 34.28], [-5.27, -9.95, 33.49], [-8.12, -4.97, 32.71], [-6.86, -7.7, 31.95], [-2.26, -0.53, 31.84], [-3.94, 1.91, 31.72], [-9.57, -7.21, 30.55], [-5.48, 0.14, 49.12], [-8.15, 4.98, 48.88], [-6.72, 2.6, 47.62], [-6.83, -2.47, 47.89], [-8.17, 0.11, 46.8], [-1.29, -2.84, 46.06], [-4.84, -1.11, 45.53], [-6.59, 2.16, 44.57], [-8.02, 4.68, 43.76], [-8.01, -0.41, 43.75], [-6.6, -2.95, 42.91], [-9.19, 1.98, 42.01], [-5.6, 0.17, 41.56], [-8.19, 5.1, 40.67], [-6.77, 2.56, 39.83], [-6.77, -2.53, 39.81], [-8.18, 0.01, 38.97], [-1.28, -2.89, 38.08], [-4.87, -1.08, 37.63], [-6.6, 2.14, 36.74], [-8.02, 4.68, 35.9], [-8.01, -0.41, 35.88], [-6.58, -2.97, 35.06], [-9.19, 1.96, 34.07], [-5.87, 0.13, 33.74], [-8.03, 5.18, 32.93], [-6.85, 2.58, 31.76], [-6.6, -2.45, 31.99], [-8.34, -0.23, 30.91], [-8.94, 4.26, 29.93]], "largest_force_eV_per_A": 0.031}, "notes_on_the_results": {"warnings": ["The joined cell has rearranged, moving an atom of Cl in BaCl₂ by 3.6 Å, and another search could end elsewhere."]}, "run_times": ["structure search with the learned potential PET-MAD and D3 (200 atoms): 561 s on 16 vCPUs (AMD EPYC).", "r²SCAN+rVV10 potentials and edges of a bulk crystal in our DFT code, 2 runs (2 to 12 atoms): 4 to 6 s each on 16 vCPUs (AMD EPYC, Intel Xeon).", "HSE06 band edges of a bulk crystal in our DFT code, 2 runs (2 to 12 atoms): 7 to 11 s each on 16 vCPUs (AMD EPYC, Intel Xeon).", "r²SCAN+rVV10 relaxation of a slab in our DFT code, 3 runs (90 to 200 atoms): 34 to 555 s each on 16 vCPUs (AMD EPYC).", "r²SCAN+rVV10 single point of a slab in our DFT code, 3 runs (90 to 200 atoms): 61 to 319 s each on 16 vCPUs (AMD EPYC, Intel Xeon)."]}